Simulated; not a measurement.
{"title": "O dissolved in Ta, between its sites and at its vacancies", "series": ["Light impurities in Ta, at vacancies", "Light impurities in Ta, between the sites", "O in elemental metals, at vacancies", "O in elemental metals, between the sites"], "method": "Plane-wave PAW DFT in VASP 6.6.1, in a neutral periodic cell of the ideal crystal, of fixed size, with no spin–orbit coupling. The supercells have no spin, though PBEsol tested the guest's main structures for a moment. The learned potentials PET-OMat-S 1.0 and PET-MAD-S 1.6 proposed structures and shaped the optimiser's steps, and give none of the values. r²SCAN relaxed them with quicker settings: a coarse 2×2×2 k-mesh, a smearing of 0.2 eV, a cutoff of 400 eV, and softer PAW datasets, some with fewer semicore shells. Those also gave the guest's force constants, by central differences with the host held still. Its final energies are single points at 500 eV, with the recommended or harder datasets, on a 4×4×4 mesh in the coarse mesh's density (Harris's energy), extrapolated from a smearing of 0.1 eV to none. For those each structure was given any symmetry that it had within 0.1 Å, and stretched to those datasets' lattice, which was relaxed at 800 eV. r²SCAN+rVV10, PBEsol and RPBE gave single points at those structures on the coarse mesh, stretched to each one's own lattice (for r²SCAN+rVV10 only to first order, by the pressure), and take r²SCAN's correction for the mesh and its force constants. Each relaxed its own gases and elements.", "search": "Each potential relaxed the guest from starts all over the crystal and within 2.8 Å of each vacancy, and shook the lowest forms. r²SCAN screened the unlike low ones by single points, and relaxed the likeliest. A lower form can be missed, and the guest meets no other defect or guest. Twenty random cases were searched again, harder and from another seed but with the same potentials. They gave no lower interstitial, and one trap that was 0.04 eV lower. ", "definitions": "A solution energy is that of putting one guest atom in the crystal, in the lowest form found, and is positive where that costs energy. It's static unless it has the zero-point energies, of the guest and the gas alone. At a vacancy the guest may take the empty site or lie beside it, and the removed atom joins the host. A binding energy is that gained when an interstitial guest meets a vacancy that is already there. A solubility is the guests per host atom in equilibrium with 1 bar of each named gas, for an ideal gas and guests that don't meet. Above about −2 it only says how far the guest's activity must fall for the solution to be dilute, and any compound that the guest forms with the host would cap it. Values at a temperature count the guest's own harmonic vibrations and its equivalent places, but not the host's vibrations, expansion, melting or changes of phase, which can be worth a decade or two. A relaxation volume is the defect's swelling of the crystal at a fixed shape: the rise in the cell's pressure times its volume, over the bulk modulus for an even scaling of the perfect crystal. A free crystal's can differ much where the crystal is anisotropic or its atoms shift under pressure, and a small one even in sign. The strain energy is roughly what the even swelling would release, and hasn't been taken off.", "known_errors": "The main method was set against measurements of B, C, N or O in metals, few of which are the metals of chips: 4 heats of solution were off by 35% on average (0.32 eV, at worst 0.76, and 1 too high), and their changes between hosts by 29%, with the right sign in 3 of the 3 large ones; 3 heats of solution under −2 eV were off by 3% on average (0.18 eV, at worst 0.25, and 2 too high), and their changes between hosts by 15%, with the right sign in 2 of the 2 large ones; 3 solubilities were off by 1.6 decades on average (at worst 1.6, and 1 too high). That missed our marks for the heats of solution. Any other quantity here is unchecked. In tests, a still finer mesh moved solution and binding energies by up to 0.07 eV (6%) in eight cases, harder datasets at 600 eV by up to 0.04 eV (1%) in six, and a self-consistent density moved five solution energies by up to 0.03 eV (1%). Seventeen metals' vacancies were within 3% of a second program's. The fine mesh's own correction can be 0.6 eV (20 to 60%), so the other methods, which borrow it, aren't wholly independent. The cell's size wasn't tested. Relaxation volumes come from the coarse mesh, and were up to 12% off for five interstitials, and probably about 20% for copper's vacancy, though one doubtful test gave 50%.", "host": {"name": "Ta", "structure": "body-centred cubic", "space_group": "Im-3m (229)", "r²SCAN lattice constants, Å": [3.308, 3.308, 3.308], "r²SCAN bulk modulus, under a uniform stretch with no relaxation, GPa": 202, "supercell": "108 sites, about 14 Å or more from their images"}, "forms": {"as an interstitial": {"solution energy, eV": {"from O₂ gas": {"static": {"r²SCAN": -4.16, "r²SCAN+rVV10": -4.29, "PBEsol": -3.8, "RPBE": -3.27}, "with zero-point energies": {"r²SCAN": -4.13, "r²SCAN+rVV10": -4.26, "PBEsol": -3.77, "RPBE": -3.24}}, "from H₂O, leaving H₂": {"static": {"r²SCAN": -1.67, "r²SCAN+rVV10": -1.8, "PBEsol": -1.17, "RPBE": -0.91}, "with zero-point energies": {"r²SCAN": -1.89, "r²SCAN+rVV10": -2.02, "PBEsol": -1.38, "RPBE": -1.12}}}, "agreement": "r²SCAN, r²SCAN+rVV10, PBEsol and RPBE put the static solution energy from O₂ gas from -4.29 to -3.27 eV, a spread of 25% of r²SCAN's value.", "log₁₀ of the solubility in this form": {"under O₂": {"100 °C": {"r²SCAN": 51.8, "r²SCAN+rVV10": 53.5, "PBEsol": 47.0, "RPBE": 39.8}, "400 °C": {"r²SCAN": 26.9, "r²SCAN+rVV10": 27.8, "PBEsol": 24.2, "RPBE": 20.2}, "800 °C": {"r²SCAN": 15.4, "r²SCAN+rVV10": 16.0, "PBEsol": 13.7, "RPBE": 11.2}}, "under H₂O and H₂": {"100 °C": {"r²SCAN": 23.5, "r²SCAN+rVV10": 25.2, "PBEsol": 16.6, "RPBE": 13.0}, "400 °C": {"r²SCAN": 12.3, "r²SCAN+rVV10": 13.3, "PBEsol": 8.5, "RPBE": 6.5}, "800 °C": {"r²SCAN": 7.3, "r²SCAN+rVV10": 7.9, "PBEsol": 4.9, "RPBE": 3.7}}}, "r²SCAN's lowest form": {"form": "The guest lies 1.65 Å from the nearest site, which is one of Ta.", "guest's nearest atoms' distances, Å": {"Ta": [2.03, 2.03, 2.28, 2.28, 2.28, 2.28]}, "guest's Bader charge, e": -1.4, "guest's Bader volume, Å³": 8.7, "quanta of the guest's vibrations, meV": [41, 41, 84], "relaxation volume, Å³": 6.7, "strain energy of the fixed cell, eV": 0.01, "atoms around the guest (x y z from it, Å)": "Ta -2.03 0.00 0.00; Ta 2.03 0.00 0.00; Ta 0.00 -1.61 -1.61; Ta 0.00 1.61 -1.61; Ta 0.00 -1.61 1.61; Ta 0.00 1.61 1.61; Ta 1.68 0.00 -3.30; Ta 1.68 -3.30 0.00"}}, "at a vacancy": {"lone vacancy's formation energy, eV": {"r²SCAN": 3.07, "r²SCAN+rVV10": 3.19, "PBEsol": 3.2, "RPBE": 2.88}, "solution energy, with the making of the vacancy, eV": {"from O₂ gas": {"static": {"r²SCAN": -1.97, "r²SCAN+rVV10": -2.0, "PBEsol": -1.63, "RPBE": -1.32}, "with zero-point energies": {"r²SCAN": -1.94, "r²SCAN+rVV10": -1.97, "PBEsol": -1.6, "RPBE": -1.28}}, "from H₂O, leaving H₂": {"static": {"r²SCAN": 0.52, "r²SCAN+rVV10": 0.49, "PBEsol": 1.0, "RPBE": 1.05}, "with zero-point energies": {"r²SCAN": 0.3, "r²SCAN+rVV10": 0.27, "PBEsol": 0.78, "RPBE": 0.84}}}, "binding energy, eV": {"static": {"r²SCAN": 0.88, "r²SCAN+rVV10": 0.89, "PBEsol": 1.03, "RPBE": 0.92}, "with zero-point energies": {"r²SCAN": 0.88, "r²SCAN+rVV10": 0.9, "PBEsol": 1.03, "RPBE": 0.92}}, "agreement": "r²SCAN, r²SCAN+rVV10, PBEsol and RPBE put the static binding energy from 0.88 to 1.03 eV, a spread of 17% of r²SCAN's value.", "log₁₀ of the vacancies per host atom that would trap half of the guests": {"100 °C": {"r²SCAN": -12.1, "r²SCAN+rVV10": -12.4, "PBEsol": -14.2, "RPBE": -12.7}, "400 °C": {"r²SCAN": -6.8, "r²SCAN+rVV10": -7.0, "PBEsol": -8.0, "RPBE": -7.2}, "800 °C": {"r²SCAN": -4.4, "r²SCAN+rVV10": -4.5, "PBEsol": -5.1, "RPBE": -4.6}}, "log₁₀ of the solubility in this form, with vacancies in equilibrium": {"under O₂": {"100 °C": {"r²SCAN": 22.5, "r²SCAN+rVV10": 22.9, "PBEsol": 17.9, "RPBE": 13.6}, "400 °C": {"r²SCAN": 10.7, "r²SCAN+rVV10": 11.0, "PBEsol": 8.2, "RPBE": 5.8}, "800 °C": {"r²SCAN": 5.4, "r²SCAN+rVV10": 5.5, "PBEsol": 3.8, "RPBE": 2.3}}, "under H₂O and H₂": {"100 °C": {"r²SCAN": -5.8, "r²SCAN+rVV10": -5.4, "PBEsol": -12.4, "RPBE": -13.1}, "400 °C": {"r²SCAN": -3.8, "r²SCAN+rVV10": -3.6, "PBEsol": -7.4, "RPBE": -7.9}, "800 °C": {"r²SCAN": -2.7, "r²SCAN+rVV10": -2.6, "PBEsol": -5.0, "RPBE": -5.2}}}, "in r²SCAN": {"form": "The guest lies 1.56 Å from the nearest site, which is one of Ta. Site with no atom of its own within 0.7 Å: Ta (1.6 Å from the guest).", "guest's nearest atoms' distances, Å": {"Ta": [2.12, 2.17, 2.17, 2.17, 2.17]}, "guest's Bader charge, e": -1.35, "guest's Bader volume, Å³": 10.0, "quanta of the guest's vibrations, meV": [52, 52, 56], "relaxation volume, Å³": -4.3, "strain energy of the fixed cell, eV": 0.01, "atoms around the guest (x y z from it, Å)": "Ta 0.00 -2.12 0.00; Ta 1.54 -0.04 1.54; Ta -1.54 -0.04 -1.54; Ta 1.54 -0.04 -1.54; Ta -1.54 -0.04 1.54; Ta 3.36 1.56 0.00; Ta 0.00 1.56 3.36; Ta 0.00 1.56 -3.36"}}}, "run_times": ["a perfect crystal, relaxed in r²SCAN in VASP, 3 runs (1 atoms): 37 to 83 s each on 32 vCPUs (AMD EPYC, Intel Xeon).", "a perfect crystal, relaxed in PBEsol in VASP, 2 runs (1 atoms): 37 to 65 s each on 32 vCPUs (AMD EPYC, Intel Xeon).", "a perfect crystal, relaxed in RPBE in VASP, 2 runs (1 atoms): 53 to 56 s each on 32 vCPUs (AMD EPYC).", "a perfect crystal, relaxed in r²SCAN+rVV10 in VASP, 2 runs (1 atoms): 51 to 73 s each on 32 vCPUs (AMD EPYC).", "a reference gas, relaxed in r²SCAN in VASP, with its vibrations, 3 runs (2 to 3 atoms): 197 to 478 s each on 16 vCPUs (AMD EPYC).", "a reference gas, relaxed in PBEsol in VASP, with its vibrations, 3 runs (2 to 3 atoms): 195 to 297 s each on 16 vCPUs (AMD EPYC, Intel Xeon).", "a reference gas, relaxed in RPBE in VASP, with its vibrations, 3 runs (2 to 3 atoms): 90 to 297 s each on 16 vCPUs (AMD EPYC, Intel Xeon).", "a reference gas, relaxed in r²SCAN+rVV10 in VASP, with its vibrations, 3 runs (2 to 3 atoms): 550 to 1,077 s each on 16 vCPUs (AMD EPYC).", "single points in r²SCAN and r²SCAN+rVV10 in VASP, with Bader charges by critic2, and r²SCAN's levels on the fine mesh, 5 runs (107 to 109 atoms): 4,121 to 7,455 s each on 32 vCPUs (AMD EPYC).", "a PBEsol single point in VASP, on the coarse mesh, 5 runs (107 to 109 atoms): 1,022 to 1,693 s each on 16 vCPUs (AMD EPYC, Intel Xeon).", "a RPBE single point in VASP, on the coarse mesh, 5 runs (107 to 109 atoms): 1,348 to 1,927 s each on 16 vCPUs (AMD EPYC, Intel Xeon).", "a search for forms and paths with the learned potential PET-OMat-S 1.0, which only proposes structures (109 atoms): 367 s on 8 vCPUs (AMD EPYC).", "a search for forms and paths with the learned potential PET-MAD-S 1.6, which only proposes structures (109 atoms): 1,254 s on 8 vCPUs (AMD EPYC).", "the choice of the next runs, with any further paths from the learned potential PET-OMat-S 1.0, 3 runs: 2 to 3 s each on 4 vCPUs (AMD EPYC).", "a r²SCAN single point in VASP, to screen a proposed structure, 6 runs (107 to 109 atoms): 1,236 to 2,626 s each on 16 vCPUs (AMD EPYC, Intel Xeon).", "a r²SCAN relaxation in VASP, with the guest's force constants, 2 runs (108 to 109 atoms): 3,980 to 7,222 s each on 32 vCPUs (AMD EPYC).", "a r²SCAN search for a saddle in VASP, with the guest's force constants and a descent to its ends (109 atoms): 7,421 s on 32 vCPUs (AMD EPYC).", "PBEsol single points in VASP, with and without spin, 3 runs (108 to 109 atoms): 2,793 to 3,557 s each on 16 vCPUs (AMD EPYC, Intel Xeon).", "a search for single sites' forms with the learned potential PET-MAD-S 1.6, which only proposes structures (107 atoms): 177 s on 4 vCPUs (AMD EPYC).", "a search for single sites' forms with the learned potential PET-OMat-S 1.0, which only proposes structures (107 atoms): 128 s on 4 vCPUs (AMD EPYC).", "a r²SCAN relaxation in VASP (107 atoms): 2,723 s on 32 vCPUs (AMD EPYC).", "a search for the guest's forms at a vacancy with the learned potential PET-OMat-S 1.0, which only proposes structures (108 atoms): 91 s on 8 vCPUs (AMD EPYC).", "a search for the guest's forms at a vacancy with the learned potential PET-MAD-S 1.6, which only proposes structures (108 atoms): 219 s on 8 vCPUs (AMD EPYC)."]}